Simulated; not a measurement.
{"formula": "CeP2S6", "space_group": "P4_2/m", "property": "Bader charges", "method": {"name": "r²SCAN+rVV10, with Bader's analysis of the density", "program": "our DFT code", "known_error": "In our tests on over 100 crystals, our DFT code's and VASP's mean charges of an element differed by 0.01 e in the median, and by about 0.3 e at most, in perchlorates, where our DFT code's match a calculation with all the electrons."}, "notes": ["A Bader charge is not an oxidation state: in a salt it's usually smaller, and in an alloy it also counts how the atoms share the space.", "Our own script averages the atoms' charges, and gives any maximum of the density on a bond between two like atoms of a non-metal or metalloid to those atoms.", "The remaining notes are on the crystal's structure and ground state.", "r²SCAN leaves the 4f electron of trivalent Ce at the Fermi level, which can make an insulator a metal. A partly filled 4f shell has several states in r²SCAN, and a calculation can end in one that is up to 0.1 eV per atom above the lowest."], "caution": "The crystal's structure or ground state is in some doubt; see the notes after the results.", "values": {"mean_charges_e": {"Ce": 1.98, "P": 1.39, "S": -0.79}, "mean_basin_volumes_Å3": {"Ce": 18.1, "P": 10.5, "S": 30.5}}, "structure": {"cell": {"a": 6.809, "c": 9.843}, "sites": [["Ce", "2e", 0, 0, 0.25], ["P", "4j", 0.0617, 0.347, 0], ["S", "4j", 0.1821, 0.8268, 0], ["S", "8k", 0.2215, 0.3209, 0.1707]], "relaxed_in": "r²SCAN+rVV10", "starting_structure": "a guess, made by putting other elements into another crystal's structure, and relaxing or resizing it with learned potentials"}, "ground_state": {"method": "r²SCAN+rVV10", "program": "our DFT code", "energy_above_hull_meV_per_atom": 21, "magnetic_order": "none"}, "notes_on_the_results": {"notes": ["The basins leave out 3% of the cell, where the density is under 0.001 electrons per bohr³.", "The remaining notes are on the crystal's structure and ground state.", "At its size, the gap in r²SCAN+rVV10 is typically 20 to 40% too narrow, by our tests, and can be under half the real one.", "Its Ce comes out tetravalent, with no moment, which is doubtful in a compound without N, O, F or Cl: in our tests Ce was trivalent in all 30 such compounds that had a gap and a measured structure, though most of their formulas ask for that. So the real crystal, if it exists, may have moments on Ce, and then a narrower gap or none, whatever the method's usual error."]}, "run_times": {"this_property": ["Our DFT code, r²SCAN+rVV10 single point with Bader charges (18 atoms, 96 k-points): 32 s on 16 vCPUs (Intel Xeon)."]}}